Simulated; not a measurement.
{"series": "Pairs of N on a site of Si with a defect between the sites in silicon, at the charge 0", "what_changes": "the partner", "about": "These values are gathered from the members' own records, and the series may have further members that aren't given here. A pair of members is compared in the methods that have both. The methods disagree on it if two put it in opposite orders, each by more than any stated margin, and it's otherwise too close to tell if one is within that margin. Signs are counted likewise. A percentage is null where the mean size is within the margin. Agreement between methods doesn't show that they're right.", "quantities": [{"quantity": "the relaxation volume, in Å³", "methods_and_checks": ["Plane-wave PAW DFT, from supercells' stresses, with each method on its own lattice. Against measurements, and as a share of their mean size, HSE06 missed the volumes of 12 dopants in Si, Ge, GaAs and diamond by 20% on average, the pressure shifts of 16 levels in Si, Ge, GaAs and InP by 19%, and the traceless dipoles of 6 defects in Si and diamond by 26%, with every clear sign right. Most of those levels' shifts are largely the band's own. No other host was checked, and so no oxide or nitride."], "members": [{"member": "an interstitial C", "note": "At the charge 0 the added C has taken a site of Si, and the lattice nearby has made room for the Si that it ousted."}, {"member": "an interstitial F", "HSE06": -9.7, "DD-r²SCAN": -9.6, "r²SCAN": -9.3}, {"member": "an interstitial H", "HSE06": -13.9, "DD-r²SCAN": -13.7, "r²SCAN": -13.6}, {"member": "an interstitial N", "HSE06": -20.4, "DD-r²SCAN": -19.9, "r²SCAN": -19.8}, {"member": "an interstitial O", "HSE06": -7.1, "DD-r²SCAN": -7.1, "r²SCAN": -7.1}]}]}